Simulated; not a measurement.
{"formula": "Cm2SeS", "space_group": "R-3m", "property": "magnetic ground state among collinear orders", "method": {"name": "r²SCAN", "program": "dft", "known_error": "On compounds of Ce, Yb and the actinides in our tests, it told rightly whether a magnet has a net moment or is an antiferromagnet in 29 of 41, and gave moments to 30 of 43 that have no magnetic order."}, "notes": ["The moments are spins alone, and a site's is that within a sphere whose radius is about 0.4 of its atom's shortest bond.", "The values with spin–orbit coupling rest on a further run, with no atom moved and the spins started along c. All the others leave it out.", "Nearly all the compounds of Cm from which the hull is built are copies of like elements' compounds, so a missing competing phase is likelier than usual.", "r²SCAN can choose the wrong magnetic order in a metal."], "caution": "Some of these results are doubtful; see the notes after them.", "values": {"magnetic_order": "antiferromagnetic", "kind_of_order_is_decided_in_this_method": true, "net_moment_μB_per_formula_unit": 0.0, "site_moments_μB": {"Cm": [6.68, -6.68]}, "with_spin_orbit": {"sizes_of_spin_moments_μB": {"Cm": 6.51}}, "without_it_on_the_same_k_points": {"sizes_of_spin_moments_μB": {"Cm": 6.68}}, "list_of_orders": [{"order": "the ground state's order (spins opposed in 1/3 of the Cm–Cm pairs at 3.86 Å, 1/3 at 4.32 Å, all at 5.59 Å and all at 5.92 Å)", "energy_meV_per_magnetic_atom": -86}, {"order": "spins opposed in all of the Cm–Cm pairs at 3.86 Å, all at 4.32 Å, all at 5.59 Å and all at 5.92 Å", "energy_meV_per_magnetic_atom": -78}, {"order": "spins opposed in 1/3 of the Cm–Cm pairs at 3.86 Å, 2/3 at 4.32 Å, all at 5.59 Å and none at 5.92 Å", "energy_meV_per_magnetic_atom": -75}, {"order": "spins opposed in 2/3 of the Cm–Cm pairs at 3.86 Å, 1/3 at 4.32 Å, none at 5.59 Å and all at 5.92 Å", "energy_meV_per_magnetic_atom": -55}, {"order": "parallel spins", "energy_meV_per_magnetic_atom": 0}]}, "structure": {"cell": {"a": 4.053, "c": 20.045}, "sites": [["Cm", "6c", 0, 0, 0.2429], ["Se", "3a", 0, 0, 0], ["S", "3b", 0, 0, 0.5]], "relaxed_in": "r²SCAN", "starting_structure": "a guess, made by putting other elements into another crystal's structure, with its cell estimated from like compounds, by learned potentials and a fit to DFT's volumes"}, "ground_state": {"method": "r²SCAN", "program": "dft", "energy_above_hull_meV_per_atom": 0}, "notes_on_the_results": {"notes": ["By their coarse meshes of k-points, the list's energies can be several meV off.", "Spins are opposed in 1/3 of the Cm–Cm pairs at 3.85 Å and in 2/3 at 4.05 Å. The spins form alternating (012) layers, 3.3 Å apart. The pairs that Se or S bridges at over 140° are Cm–S–Cm at 5.59 Å (180°), all opposed; and Cm–Se–Cm at 5.92 Å (180°), all opposed.", "This is the lowest state found from eight collinear starts. The list's distances and energies, per Cm, are from rougher runs with fewer k-points, on the structure relaxed from parallel spins. With the two compared states relaxed and with the full k-points, this state lies 87 meV per Cm below parallel spins. The list leaves out further states, from −36 up.", "In its magnetic order, a distortion strains the crystal by up to 0.7%, which is averaged out in the structure that is given."]}}